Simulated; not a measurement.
{"series": "The size of Pd on a site of Al in crystals with a gap, at the charge -1", "what_changes": "the host", "about": "These values are gathered from the members' own records, and the series may have further members that aren't given here. A pair of members is compared in the methods that have both. The methods disagree on it if two put it in opposite orders, each by more than any stated margin, and it's otherwise too close to tell if one is within that margin. Signs are counted likewise. A percentage is null where the mean size is within the margin. Agreement between methods doesn't show that they're right.", "quantities": [{"quantity": "the relaxation volume with the Fermi level tied to the valence band's edge, in Å³", "methods_and_checks": ["Plane-wave PAW DFT, from supercells' stresses, with each method on its own lattice. Against measurements, and as a share of their mean size, HSE06 missed the volumes of 12 dopants in Si, Ge, GaAs and diamond by 20% on average, the pressure shifts of 16 levels in Si, Ge, GaAs and InP by 19%, and the traceless dipoles of 6 defects in Si and diamond by 26%, with every clear sign right. Most of those levels' shifts are largely the band's own. No other host was checked, and so no oxide or nitride."], "members": [{"member": "wurtzite AlN", "HSE06": 8.4, "DD-r²SCAN": 8.6, "r²SCAN": 8.5}, {"member": "α-Al2O3", "HSE06": 10.7, "DD-r²SCAN": 10.7, "r²SCAN": 10.8}], "agreement": {"margin": 0.7, "all methods": {"on_each_member's_sign": {"agree": 2, "disagree": 0}, "on_each_pair's_order": {"agree": 1, "disagree": 0}}, "DD-r²SCAN against HSE06": {"on_each_member's_sign": {"agree": 2, "disagree": 0}, "on_each_pair's_order": {"agree": 1, "disagree": 0}, "mean_difference": 0.1, "mean_absolute_difference_as_percent_of_the_mean_size": 1.0, "mean_absolute_difference_in_changes_between_members_as_percent_of_their_mean_size": 8.7}, "r²SCAN against HSE06": {"on_each_member's_sign": {"agree": 2, "disagree": 0}, "on_each_pair's_order": {"agree": 1, "disagree": 0}, "mean_difference": 0.1, "mean_absolute_difference_as_percent_of_the_mean_size": 1.0, "mean_absolute_difference_in_changes_between_members_as_percent_of_their_mean_size": 0.0}}}]}